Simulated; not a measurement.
{"formula": "Mg3Ir2Al", "space_group": "Fd-3m", "property": "Bader charges", "method": {"name": "r²SCAN, with Bader's analysis of the density", "program": "our DFT code", "known_error": "In our tests on over 100 crystals, our DFT code's and VASP's mean charges of an element differed by 0.01 e in the median, and by about 0.3 e at most, in perchlorates, where our DFT code's match a calculation with all the electrons."}, "notes": ["A Bader charge is not an oxidation state: in a salt it's usually smaller, and in an alloy it also counts how the atoms share the space.", "Our own script averages the atoms' charges, and gives any maximum of the density on a bond between two like atoms of a non-metal or metalloid to those atoms.", "Electrons between the atoms, as in an electride, count as an atom's unless the density has a maximum there.", "The values leave out spin–orbit coupling."], "values": {"mean_charges_e": {"Mg": 1.53, "Ir": -3.28, "Al": 1.98}, "mean_basin_volumes_Å3": {"Mg": 6.7, "Ir": 37.2, "Al": 5.8}}, "structure": {"origin_choice": 2, "cell": {"a": 11.711}, "sites": [["Mg", "48f", 0.4239, 0.125, 0.125], ["Ir", "32e", 0.2127, 0.2127, 0.2127], ["Al", "16c", 0, 0, 0]], "relaxed_in": "r²SCAN", "starting_structure": "a guess, made by putting other elements into another crystal's structure, and relaxing or resizing it with learned potentials"}, "ground_state": {"method": "r²SCAN", "program": "our DFT code", "energy_above_hull_meV_per_atom": 0, "magnetic_order": "none"}, "run_times": {"this_property": ["Our DFT code, r²SCAN single point with Bader charges (24 atoms, 6×6×6 k-mesh): 46 s on 4 vCPUs (AMD EPYC)."]}}